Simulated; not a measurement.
{"property": "binding of a point defect to a dislocation", "host": "Zr", "host_structure": "hcp", "dislocation": "prismatic ⟨a⟩ edge dislocation", "burgers_vector": "1/3⟨11-20⟩, 3.18 Å long", "line": "[0001]", "glide_plane": "{1-100}", "defect": "Ga in place of Zr", "series": ["Substitutes for Zr, and its vacancy, at the prismatic ⟨a⟩ edge dislocation in Zr, by defect", "Ga in place of Zr at the dislocations of Zr, by dislocation", "Substitutional Ga at the prismatic ⟨a⟩ edge dislocation in hcp elements, by host"], "definition": "The defect's energy in the perfect crystal less that at its best place found at the core, each over the same cell without it, so that a positive value means attraction. The defect is defined by the atoms added and removed, and may take any shape.", "cell": "A periodic cell of 648 atoms, 10.2 Å long along the line, has two straight dislocations of opposite sign. Each lies 25 Å from the nearest other, and the cell was strained to cancel its mean normal stresses across the line, which leaves shear stresses of up to 0.1 GPa. Like dislocations repeat every 43 Å on a glide plane, which makes a split or spread core narrower than a lone one. One dislocation takes the defect.", "method": "Plane-wave PAW DFT in our DFT code, at 0 K, with no vibrations or spin–orbit coupling. Every run has a cutoff of 330 eV (the middle of its fade, and below the program's default for many elements) and Gaussian smearing of 0.25 eV. PBEsol relaxed the structures, at its own lattice. The values in r²SCAN and RPBE are single points on those, scaled to each one's own volume. Each supercell's energy follows our DFT code's search for lower electronic states, magnetic ones included. The reference is a perfect supercell of 256 atoms with the same length along the line. Forces are under 0.02 eV/Å, with the atoms over 13 Å across the line from the defect held, on a 1×1×2 k-mesh that is shifted by a quarter step. Half-shifted meshes of 2×2×6 and 3×3×6 in the two cells, run from the same moments with no new search, change PBEsol's binding by +0.02 eV, which is added to each method's value. They also decide between places within 0.08 eV.", "search": "At the core the learned potential PET-MAD made 47 relaxations, from unlike sites and from random leaps. DFT relaxed 4 structures: the lowest of those and some sites picked for their strain or bonding. The perfect crystal was searched likewise, with 1 in DFT.", "known_errors": "This kind of calculation narrowly missed its check against measurements. r²SCAN gave 9 of 13 bindings within a factor of 1.5 (median error 18%), while H in Al, N in Fe, O in Ta and Ag in Al were 36 to 70% too weak. Differences between like cases had 13 of 16 signs right, but a median error of 53%, where 50% was allowed. That covers only the hosts Al, Fe, Ni, Cu, Ag, Ta and W. In a test with embedded-atom potentials, this cell bound a vacancy 27% more strongly in Mg and 57% more strongly in Zr than a cell over twice as wide. In 5 DFT repeats, a line at least half as long again changed the binding by 0.015 eV (3%) on average. In 11 random cases, a search twice as wide and from another seed changed none by over 0.03 eV (3%). On nine bindings in Al, Cu, Mo and W, eight of them in smaller cells, r²SCAN in VASP differed by 0.012 eV (2%) on average, and by at most 0.035 eV (9%). On 27 in Al, Nb and Ta it differed by 0.029 eV (4%) on average, and most for Fe, whose moments differed too: by 0.12 eV (14%) in Ta, and by 0.23 eV in Nb, where our DFT code found no binding. In 58 tests of r²SCAN, PBEsol and RPBE on small cells, these settings gave forces within 0.5% of those at 600 eV with the default cores.", "binding_energy_eV": {"PBEsol": 0.49, "r²SCAN": 0.69, "RPBE": 0.63}, "agreement": "All find attraction. They span 0.20 eV, or 33% of their mean size.", "by_place": {"about": "PBEsol's binding at each unlike place that it relaxed, on the relaxations' mesh, plus the finer meshes' change of the best place's binding. So the other rows can be 0.1 eV off.", "columns": ["x from the core's middle (Å)", "y", "the clean site's volume (% over the crystal's)", "nearest atoms", "binding (eV)"], "rows": [[1.0, -1.4, -4.2, "11 Zr at 2.79–3.22 Å", 0.49], [-2.0, -1.4, -4.0, "11 Zr at 2.79–3.21 Å", 0.47], [19.2, 3.0, 0.0, "12 Zr at 3.05–3.16 Å", 0.04, "between the dislocations"], [1.1, 1.6, 9.0, "13 Zr at 2.98–3.46 Å", -0.78]]}, "structures_in_PBEsol": {"about": "Of the main states. Atoms are given in Å from the guest, with z along the line, and at the core y normal to {1-100}. The crystal's nearest neighbours are 3.17 Å apart. A Löwdin charge depends on its basis, and suits only a comparison of the two places.", "clean_core": {"atoms_unlike_the_crystal's_by_common_neighbour_analysis_in_5.12_ang_of_line": {"other": 16}}, "at_the_core": {"ang_from_the_core's_middle": 1.7, "side": "the extra half-plane's (compressed)", "clean_site's_Voronoi_volume_percent_over_the_crystal's": -4.2, "nearest_atoms": "11 Zr at 2.79–3.22 Å", "ang_off_its_site": 0.1, "host_atoms_that_moved_over_0.3_bonds": 0, "Lowdin_charge_e": -0.78, "moment_added_to_the_cell_muB": 0.0, "atoms": ["Ga 0.00 0.00 0.00", "Zr 2.79 -0.04 0.01", "Zr -2.79 -0.08 0.01", "Zr 0.07 2.84 0.00", "Zr 0.00 -1.56 -2.44", "Zr 0.00 -1.56 2.45", "Zr 1.53 -2.79 0.00", "Zr -1.50 -2.82 0.00", "Zr -1.48 1.19 -2.58", "Zr 1.46 1.19 -2.60", "Zr -1.49 1.19 2.59", "Zr 1.46 1.20 2.61", "Zr -3.02 -1.70 -2.56", "Zr 3.01 -1.71 -2.56", "Zr -3.01 -1.70 2.57", "Zr 3.01 -1.71 2.57", "Zr -3.26 2.94 0.01", "Zr 3.43 2.96 0.01"]}, "in_the_perfect_crystal": {"nearest_atoms": "12 Zr at 3.07–3.10 Å", "ang_off_its_site": 0.0, "host_atoms_that_moved_over_0.3_bonds": 0, "Lowdin_charge_e": -0.75, "moment_added_to_the_cell_muB": 0.0, "atoms": ["Ga 0.00 0.00 0.00", "Zr 1.53 -0.89 2.51", "Zr -1.54 -0.89 2.51", "Zr 0.00 1.77 -2.51", "Zr -1.54 -0.89 -2.51", "Zr 1.54 -0.88 -2.51", "Zr 0.00 1.77 2.51", "Zr 1.52 -2.70 0.00", "Zr -1.52 -2.70 0.00", "Zr -1.58 2.67 0.00", "Zr -3.10 0.03 0.00", "Zr 1.58 2.67 0.00", "Zr 3.10 0.03 0.00", "Zr 3.21 1.85 2.59", "Zr 3.21 1.85 -2.58", "Zr 0.00 -3.71 -2.59", "Zr 0.00 -3.71 2.58", "Zr -3.21 1.85 -2.58", "Zr -3.21 1.86 2.58"]}}, "run_times": ["PBEsol relaxation of the host alone in the dipole's cell, with a search for lower electronic states, in our DFT code (648 atoms): 279 s on one H100.", "a search of a defect's sites and shapes, with the learned potential PET-MAD, 2 runs (256 to 648 atoms): 54 to 88 s each on 16 vCPUs (Intel Xeon).", "PBEsol relaxation of the defect in the dipole's cell, with a search for lower electronic states, in our DFT code, 4 runs (648 atoms): 202 to 225 s each on one H100.", "PBEsol single point of the host alone in the dipole's cell, on a finer mesh, in our DFT code (648 atoms): 116 s on one H100.", "PBEsol single point of the defect in the dipole's cell, on a finer mesh, in our DFT code, 2 runs (648 atoms): 136 to 140 s each on one H100.", "r²SCAN single point of the defect in the dipole's cell, with a search for lower electronic states, in our DFT code (648 atoms): 443 s on one H100.", "r²SCAN single point of the host alone in the dipole's cell, with a search for lower electronic states, in our DFT code (648 atoms): 447 s on one H100.", "RPBE single point of the defect in the dipole's cell, with a search for lower electronic states, in our DFT code (648 atoms): 188 s on one H100.", "RPBE single point of the host alone in the dipole's cell, with a search for lower electronic states, in our DFT code (648 atoms): 210 s on one H100.", "PBEsol relaxation of the host alone in the perfect supercell, with a search for lower electronic states, in our DFT code (256 atoms): 39 s on one H100.", "PBEsol relaxation of the defect in the perfect supercell, with a search for lower electronic states, in our DFT code (256 atoms): 41 s on one H100.", "PBEsol single point of the host alone in the perfect supercell, on a finer mesh, in our DFT code (256 atoms): 26 s on one H100.", "PBEsol single point of the defect in the perfect supercell, on a finer mesh, in our DFT code (256 atoms): 29 s on one H100.", "r²SCAN single point of the defect in the perfect supercell, with a search for lower electronic states, in our DFT code (256 atoms): 70 s on one H100.", "r²SCAN single point of the host alone in the perfect supercell, with a search for lower electronic states, in our DFT code (256 atoms): 64 s on one H100.", "RPBE single point of the defect in the perfect supercell, with a search for lower electronic states, in our DFT code (256 atoms): 38 s on one H100.", "RPBE single point of the host alone in the perfect supercell, with a search for lower electronic states, in our DFT code (256 atoms): 40 s on one H100."]}